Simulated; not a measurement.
{"formula": "FrCuGaF6", "space_group": "Imma", "property": "Bader charges", "method": {"name": "r²SCAN, with Bader's analysis of the density", "program": "our DFT code", "known_error": "In our tests on over 100 crystals, our DFT code's and VASP's mean charges of an element differed by 0.01 e in the median, and by about 0.3 e at most, in perchlorates, where our DFT code's match a calculation with all the electrons."}, "notes": ["Sites are numbered by element in the order of the structure's list, and are given only where an element's atoms differ by 0.05 e or more.", "A Bader charge is not an oxidation state: in a salt it's usually smaller, and in an alloy it also counts how the atoms share the space.", "Our own script averages the atoms' charges, and gives any maximum of the density on a bond between two like atoms of a non-metal or metalloid to those atoms.", "The values leave out spin–orbit coupling.", "The remaining notes are on the crystal's structure and ground state.", "Nearly all the compounds of Fr from which the hull is built are copies of like elements' compounds, so a missing competing phase is likelier than usual.", "r²SCAN can choose the wrong magnetic order, or give one to a crystal that really has none."], "caution": "The crystal's structure or ground state is in some doubt; see the notes after the results.", "values": {"mean_charges_e": {"Fr": 0.96, "Cu": 1.46, "Ga": 2.21, "F": -0.77}, "charges_of_unlike_sites_e": {"F1": -0.72, "F2": -0.79, "F3": -0.78}, "mean_basin_volumes_Å3": {"Fr": 39.8, "Cu": 8.7, "Ga": 6.4, "F": 13.9}}, "structure": {"cell": {"a": 7.093, "b": 7.413, "c": 10.506}, "sites": [["Fr", "4e", 0, 0.25, 0.6231], ["Cu", "4c", 0.25, 0.25, 0.25], ["Ga", "4a", 0, 0, 0], ["F", "4e", 0, 0.25, 0.3125], ["F", "4e", 0, 0.25, 0.9439], ["F", "16j", 0.1885, 0.047, 0.12]], "relaxed_in": "r²SCAN", "starting_structure": "a guess, made by putting other elements into another crystal's structure, with its cell estimated from like compounds, by learned potentials and a fit to DFT's volumes"}, "ground_state": {"method": "r²SCAN", "program": "our DFT code", "energy_above_hull_meV_per_atom": 0, "magnetic_order": "antiferromagnetic"}, "notes_on_the_results": {"notes": ["The remaining notes are on the crystal's structure and ground state.", "Without a U, the gap in r²SCAN of a compound with moments on an open d shell can be several times too narrow."]}, "run_times": {"this_property": ["Our DFT code, r²SCAN single point with Bader charges (18 atoms, 144 k-points, spin-polarised): 52 s on 16 vCPUs (Intel Xeon)."]}}